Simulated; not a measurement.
{"formula": "ScMg3Pt12", "space_group": "P4/mmm", "property": "orbital make-up of the electronic states", "method": {"name": "r²SCAN, with Löwdin's projections of the states", "program": "our DFT code", "known_error": "In our tests on 61 crystals, our DFT code and VASP agreed within 0.05 eV on a centre and 1 point on a share nine times in ten, but another choice of orbitals often changes a share by 10 to 60% of itself, and typically moves a centre by 0.1 eV, or by 0.3 for an early metal's d and 0.7 for a metal's p."}, "notes": ["Our DFT code projects the states on free atoms' orbitals, made orthogonal by Löwdin's method, and our own script averages over energy, so counts and shares are approximate.", "A shell's centre is the mean energy of the middle 80% of its filled states, over all its element's atoms, and its marks are the means around their 10% and 90% points. Its count includes its share of the bonds, so a formally empty shell has one too.", "Energies are from the Fermi level, and states are counted down to −12 eV, or −17 for Sc 3d. A shell may have gaps between its marks, so its centre is a mean and needn't be a level. Weight in a distant band can pull a mark far out, and the centre too.", "Densities of states are of both spins, and are converged to about 5%, except beside narrow peaks and in dips. Those at the Fermi level are averaged over about 0.1 eV, so beside a steep edge they take in its tail.", "The rest of the states lies in shells that aren't named, such as most elements' outer s, or in no orbital, as between the atoms. Most metals' empty p shells aren't projected on, so their neighbours' counts and shares take in part of that weight.", "The d shell of Sc is wide enough to take in part of the neighbours' states, so its weight in the filled states and at the Fermi level can be too high.", "These states are calculated without spin–orbit coupling, which would split Pt 5d."], "values": {"filled_shells": {"Sc 3d": {"electrons_per_atom": 1.9, "centre_eV": -3.1, "lower_mark_eV": -5.9, "upper_mark_eV": -0.4}, "Pt 5d": {"electrons_per_atom": 9.0, "centre_eV": -3.33, "lower_mark_eV": -5.6, "upper_mark_eV": -1.1}}, "states_at_the_fermi_level_per_eV_per_atom": 0.85, "mean_states_per_eV_per_atom_in_ranges_from_the_fermi_level": {"−1.5 to 0 eV": 0.84, "−0.3 to 0 eV": 0.85, "0 to 0.3 eV": 0.75, "0 to 1.5 eV": 0.3}, "shares_at_the_fermi_level_percent": {"Pt 5d": 77, "Sc 3d": 2, "the rest": 21}, "states_at_the_fermi_level_per_eV_per_atom_of_its_element": {"Sc 3d": 0.33, "Pt 5d": 0.87}}, "structure": {"cell": {"a": 3.941, "c": 15.76}, "sites": [["Sc", "1a", 0, 0, 0], ["Mg", "1b", 0, 0, 0.5], ["Mg", "2g", 0, 0, 0.2522], ["Pt", "1c", 0.5, 0.5, 0], ["Pt", "1d", 0.5, 0.5, 0.5], ["Pt", "2h", 0.5, 0.5, 0.2512], ["Pt", "4i", 0, 0.5, 0.1268], ["Pt", "4i", 0, 0.5, 0.3757]], "relaxed_in": "r²SCAN", "starting_structure": "a guess, made by putting other elements into another crystal's structure, and relaxing or resizing it with learned potentials"}, "ground_state": {"method": "r²SCAN", "program": "our DFT code", "energy_above_hull_meV_per_atom": 2, "magnetic_order": "none"}, "notes_on_the_results": {"notes": ["Within 1.5 eV of the Fermi level the density of states, per eV and atom and averaged over about 0.1 eV, is highest (1.60) at the lower end of that range. Within 1.5 eV of the Fermi level it is lowest (0.069) at +1.30 eV."]}, "run_times": {"this_property": ["Our DFT code, r²SCAN single point with density of states (16 atoms, 243 k-points, 1,445-point k-mesh for the density of states): 42 s on 16 vCPUs (Intel Xeon)."]}}